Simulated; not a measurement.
{"material": "Ibam Ba₂ZnAs₂(010) on I4/mmm Ba₂ZnN₂(001)", "family": "junctions of semiconductors and insulators", "design": {"substrate": "Ba2ZnN2", "film": "Ba2ZnAs2", "fit": 1}, "method": "One abrupt interface between two stoichiometric slabs in vacuum, at 0 K, with the film strained to the substrate. Indices are on the axes of each space group's standard setting. Each crystal was relaxed beforehand in r²SCAN+rVV10 in VASP. The learned potential PET-MAD ranked its faces and endings, and with D3 chose the arrangement, and but for magnetic metals and some other magnets set the film's thinning and inner displacements and each slab's far face, which DFT holds as they are. r²SCAN+rVV10 in our DFT code (PAW, 480 eV, dipole correction) relaxed up to 6 Å on each side of the interface, and the same atoms of each slab alone, for up to three pairs of endings. The values are those of the pair with the highest work of separation less the cost of its two cuts, which is the potential's less what the bare slabs gain in DFT. Band edges are those of the unstrained bulk crystals in HSE06, plus any spin–orbit shift from r²SCAN in VASP, lined up by the atoms' potentials in each slab's middle, and followed to the interface along any field there.", "check_against_measurements": {"summary": "The valence offsets were compared with published measurements on 103 pairs, whatever face was measured, and the conduction offsets on 40, many of them derived from measured gaps. They were 0.91 and 0.93 eV off (root mean square). Half of the valence offsets were within 0.38 eV, but 19 missed by over 1 eV, and the worst by 3.9 eV. Sorted afterwards, those with a face that is said to be made neutral by a partly filled plane, or with a warning of a field, did no better than predicting no change, and those with a gap of over 6 eV were about 1.2 eV off. The work and the dipole are unchecked. About a fifth of the library was added after this comparison: most of its magnets, ordered alloys and semimetals, every crystal of over 24 atoms, and those with Pr, Nd or a noble gas.", "properties": {"valence offset": {"bar": "missed, with a mean error in a change of 0.92 eV, against a bar of 0.35 and 1.76 for predicting no change", "least_change_taken_as_resolved": "0.95 eV"}, "conduction offset": {"bar": "missed, with a mean error in a change of 0.70 eV, against a bar of 0.35 and 1.42 for predicting no change", "least_change_taken_as_resolved": "0.95 eV"}}}, "known_limit": "Our DFT code often warns that a k-mesh, which is shifted off Γ, lacks the crystal's symmetry. For 107 bulk crystals with that warning, the HSE06 gaps were within 0.1 eV of VASP's. Its effect on the slabs is untested.", "warnings": ["Nothing tests how far the two crystals would react in time, or whether this interface could be grown. Other faces, endings or oxygen contents can give very different values."], "caution": "Some of these results are doubtful; see the notes after them.", "substrate": {"formula": "Ba2ZnN2", "space_group": "I4/mmm", "lattice_lengths_A": [4.146, 4.146, 12.914], "face": "(001)", "cells_in_the_ending": 1, "outer_planes_before_relaxing": "BaN, Zn at 2.0 Å", "on_the_relaxed_bare_face": "each element's outermost atom lies at a depth of 0.0 Å for Ba, 0.3 Å for N and 2.1 Å for Zn", "hse06_gap_eV": 1.18, "r2scan_rvv10_gap_without_spin_orbit_coupling_eV": 0.67, "spin_orbit_coupling_included": true, "bare_ionisation_energy_eV": 1.68, "bare_electron_affinity_eV": 0.49}, "film": {"formula": "Ba2ZnAs2", "space_group": "Ibam", "lattice_lengths_A": [6.881, 13.437, 6.543], "face": "(010)", "cells_in_the_ending": 1, "outer_planes_before_relaxing": "Ba₂, As₂ at 0.4 Å, Zn₂ at 1.9 Å", "on_the_relaxed_bare_face": "each element's outermost atom lies at a depth of 0.0 Å for Ba, 0.5 Å for As and 1.9 Å for Zn", "note": "The lattice lengths are the unstrained crystal's, and the bare levels the strained film's.", "hse06_gap_eV": 1.12, "r2scan_rvv10_gap_without_spin_orbit_coupling_eV": 0.87, "spin_orbit_coupling_included": true, "bare_ionisation_energy_eV": 2.77, "bare_electron_affinity_eV": 1.65}, "fit": "2 cells of Ba₂ZnAs₂(010) on 5 of Ba₂ZnN₂(001), with [10-1] along [2-10], in 85.9 Å² and 180 atoms; the film is strained by +0.2% and −4.7% in the plane and +1.9% along its normal", "values": {"valence_offset_eV": 0.02, "conduction_offset_eV": -0.05, "work_of_separation_J_per_m2": 0.58, "shortest_distance_across_A": 2.73, "interface_dipole_eV": 1.11, "alignment": "between types I and II, as the two valence edges are nearly level"}, "standard_errors": {}, "definitions": {"valence_offset_eV": "The film's valence edge less the substrate's.", "conduction_offset_eV": "The film's conduction edge less the substrate's.", "work_of_separation_J_per_m2": "The energy to part the interface into two relaxed slabs, with the film still strained.", "shortest_distance_across_A": "The shortest distance between an atom of the substrate and one of the film.", "interface_dipole_eV": "How far joining raises the film's levels against the substrate's, from where a common vacuum level puts them."}, "search": ["the learned potential PET-MAD, with D3's dispersion, relaxed 32 placings, and has a work of separation of 0.48 J/m² for this one", "Ba₂ZnN₂ ends, before relaxing and in one cell of its face, in BaN, Zn at 2.0 Å", "Ba₂ZnAs₂ ends, before relaxing and in one cell of its face, in Ba₂, As₂ at 0.4 Å, Zn₂ at 1.9 Å"], "other_endings": [], "bonding": "shortest distance across 2.73 Å (Ba–N, the film's atom first); contacts within 1.17 times their covalent radii and 0.7 Å of both atoms' shortest: Ba–N 3.5 per nm² at 2.73–2.97 Å, Ba–Ba 3.5 per nm² at 3.35–3.95 Å, As–Ba 7.0 per nm² at 3.37–3.72 Å", "structure": {"cell_A": [[4.146, 8.292, 0.0], [-8.292, 4.146, 0.0], [0.0, 0.0, 64.0]], "symbols": "Ba N Zn N Ba Ba N Zn N Ba Ba N Zn N Ba Ba N Zn N Ba Ba N Zn N Ba Ba N Zn N Ba Ba N Zn N Ba Ba N Zn N Ba Ba N Zn N Ba Ba N Zn N Ba Ba N Zn N Ba Ba N Zn N Ba Ba N Zn N Ba Ba N Zn N Ba Ba N Zn N Ba Ba N Zn N Ba Ba N Zn N Ba Ba N Zn N Ba Ba N Zn N Ba Ba N Zn N Ba Ba Ba As As Zn Zn As As Ba Ba Ba Ba As As Zn Zn As As Ba Ba Ba Ba As As Zn Zn As As Ba Ba Ba Ba As As Zn Zn As As Ba Ba Ba Ba As As Zn Zn As As Ba Ba Ba Ba As As Zn Zn As As Ba Ba Ba Ba As As Zn Zn As As Ba Ba Ba Ba As As Zn Zn As As Ba Ba", "substrate_atoms": 100, "positions_from_the_learned_potential_A": [[-4.14, 4.14, 6.75], [-2.06, 6.22, 7.14], [-2.07, 6.22, 8.95], [-2.08, 6.22, 10.76], [-0.0, 8.29, 10.9], [-2.07, 6.22, 13.34], [-0.0, 8.29, 13.52], [-4.15, 4.15, 15.34], [-4.15, 4.15, 17.17], [-2.07, 6.22, 17.35], [-4.15, 4.15, 19.79], [-2.07, 6.22, 19.98], [-2.07, 6.22, 21.8], [-2.07, 6.22, 23.62], [-0.0, 8.29, 23.81], [-2.06, 6.23, 26.27], [-0.05, 8.28, 26.51], [-4.29, 4.17, 28.13], [0.65, 8.62, 30.08], [-2.46, 6.12, 30.45], [-4.14, 8.29, 6.75], [-2.06, 10.36, 7.14], [-2.07, 10.36, 8.95], [-2.08, 10.37, 10.76], [-4.15, 4.14, 10.9], [-2.07, 10.36, 13.34], [-4.15, 4.15, 13.52], [-4.15, 8.29, 15.34], [-4.15, 8.29, 17.17], [-2.07, 10.36, 17.35], [-4.15, 8.29, 19.79], [-2.07, 10.36, 19.98], [-2.07, 10.36, 21.8], [-2.07, 10.36, 23.62], [-4.15, 4.15, 23.81], [-2.05, 10.31, 26.22], [-4.21, 4.14, 26.33], [-4.29, 8.15, 28.25], [-4.26, 4.29, 29.92], [-2.01, 9.82, 30.15], [-8.28, 4.14, 6.75], [-6.21, 6.22, 7.14], [-6.22, 6.22, 8.95], [-6.22, 6.22, 10.76], [-4.15, 8.29, 10.9], [-6.22, 6.22, 13.34], [-4.15, 8.29, 13.52], [0.0, 0.0, 15.34], [0.0, 0.0, 17.17], [-6.22, 6.22, 17.35], [-8.29, 4.15, 19.79], [-6.22, 6.22, 19.98], [-6.22, 6.22, 21.8], [-6.22, 6.22, 23.62], [-4.15, 8.29, 23.81], [-6.25, 6.22, 26.19], [-4.18, 8.31, 26.44], [-3.99, 12.23, 28.07], [-4.28, 8.01, 30.07], [-6.57, 5.89, 30.13], [0.01, 4.14, 6.75], [2.08, 6.22, 7.14], [2.08, 6.22, 8.95], [2.07, 6.22, 10.76], [4.14, 8.29, 10.9], [2.07, 6.22, 13.34], [4.15, 8.29, 13.52], [-0.0, 4.15, 15.34], [-0.0, 4.15, 17.17], [2.07, 6.22, 17.35], [0.0, 4.15, 19.79], [2.07, 6.22, 19.98], [2.07, 6.22, 21.8], [2.07, 6.22, 23.62], [4.15, 8.29, 23.81], [2.07, 6.21, 26.22], [-0.08, 0.07, 26.31], [0.01, 4.31, 28.29], [-3.59, 11.83, 29.78], [2.4, 6.37, 30.23], [0.01, 8.29, 6.75], [-2.06, 2.07, 7.14], [-2.07, 2.07, 8.95], [-2.08, 2.08, 10.76], [-0.0, 4.14, 10.9], [-2.07, 2.07, 13.34], [-0.0, 4.15, 13.52], [-0.0, 8.29, 15.34], [-0.0, 8.29, 17.17], [-2.07, 2.07, 17.35], [0.0, 8.29, 19.79], [-2.07, 2.07, 19.98], [-2.07, 2.07, 21.8], [-2.07, 2.07, 23.62], [-0.0, 4.15, 23.81], [-2.04, 2.09, 26.26], [-0.01, 4.17, 26.47], [0.3, 8.37, 28.31], [-0.05, 4.43, 30.11], [-2.23, 2.65, 30.37], [2.99, 6.3, 57.25], [0.42, 1.99, 57.25], [-4.78, 7.16, 56.75], [-6.31, 3.2, 56.74], [1.71, 4.15, 55.3], [-5.55, 5.19, 55.29], [0.95, 2.17, 53.89], [2.46, 6.12, 53.88], [-2.77, 11.3, 53.38], [-4.18, 7.37, 53.38], [1.0, 2.18, 50.44], [2.42, 6.1, 50.44], [-2.74, 11.31, 49.98], [-4.2, 7.33, 49.98], [-2.43, 6.22, 48.51], [-3.47, 9.33, 48.52], [3.05, 6.3, 47.05], [0.37, 1.99, 47.05], [-4.84, 7.14, 46.59], [-6.25, 3.22, 46.59], [3.08, 6.33, 43.59], [0.35, 1.96, 43.59], [-4.81, 7.17, 43.13], [-6.28, 3.19, 43.13], [1.71, 4.14, 41.66], [-5.55, 5.18, 41.67], [0.97, 2.15, 40.2], [2.44, 6.13, 40.2], [-2.76, 11.29, 39.74], [-4.18, 7.37, 39.74], [0.99, 2.22, 36.78], [2.39, 6.11, 36.82], [-2.73, 11.33, 36.31], [-4.21, 7.34, 36.28], [3.73, 8.33, 34.92], [-1.43, 3.09, 34.83], [3.0, 6.33, 33.53], [0.35, 1.94, 33.39], [-4.8, 7.4, 32.83], [-6.27, 3.38, 33.08], [-3.22, 4.23, 57.25], [-1.65, 8.21, 57.25], [1.44, 9.24, 56.75], [-0.09, 5.27, 56.74], [-0.36, 10.37, 55.3], [0.67, 7.26, 55.29], [-1.12, 8.39, 53.89], [-3.76, 4.05, 53.88], [-0.7, 5.08, 53.38], [-2.11, 1.15, 53.38], [-1.07, 8.4, 50.44], [-3.8, 4.03, 50.44], [-0.66, 5.09, 49.98], [-2.13, 1.11, 49.98], [3.79, 8.29, 48.51], [-1.4, 3.11, 48.52], [-3.17, 4.23, 47.05], [-1.7, 8.21, 47.05], [1.38, 9.21, 46.59], [-0.04, 5.29, 46.59], [-3.14, 4.25, 43.59], [-1.73, 8.18, 43.59], [1.41, 9.24, 43.13], [-0.06, 5.26, 43.13], [-0.36, 10.36, 41.66], [0.67, 7.25, 41.67], [-1.1, 8.37, 40.2], [-3.78, 4.06, 40.2], [-0.69, 5.07, 39.74], [-2.11, 1.15, 39.74], [-1.09, 8.37, 36.8], [-3.79, 4.07, 36.79], [-0.65, 5.08, 36.27], [-2.18, 1.15, 36.32], [-2.42, 6.2, 34.79], [-3.47, 9.35, 34.92], [-3.16, 4.21, 33.37], [-1.77, 8.25, 33.38], [1.24, 8.97, 33.01], [-0.02, 5.08, 32.76]], "relaxed_positions_A": [[-4.14, 4.14, 6.75], [-2.06, 6.22, 7.14], [-2.07, 6.22, 8.95], [-2.08, 6.22, 10.76], [-0.0, 8.29, 10.9], [-2.07, 6.22, 13.34], [0.0, 8.29, 13.52], [-4.15, 4.15, 15.34], [-4.15, 4.15, 17.17], [-2.07, 6.22, 17.35], [-4.15, 4.15, 19.79], [-2.07, 6.22, 19.98], [-2.07, 6.22, 21.8], [-2.07, 6.22, 23.62], [0.0, 8.29, 23.81], [-2.06, 6.23, 26.29], [-0.04, 8.27, 26.55], [-4.25, 4.18, 28.15], [0.56, 8.58, 30.15], [-2.38, 6.15, 30.44], [-4.14, 8.29, 6.75], [-2.06, 10.36, 7.14], [-2.07, 10.36, 8.95], [-2.08, 10.37, 10.76], [-4.15, 4.14, 10.9], [-2.07, 10.36, 13.34], [-4.15, 4.15, 13.52], [-4.15, 8.29, 15.34], [-4.15, 8.29, 17.17], [-2.07, 10.36, 17.35], [-4.15, 8.29, 19.79], [-2.07, 10.36, 19.98], [-2.07, 10.36, 21.8], [-2.07, 10.36, 23.62], [-4.15, 4.15, 23.81], [-2.06, 10.33, 26.25], [-4.24, 4.13, 26.34], [-4.24, 8.16, 28.29], [-4.17, 4.27, 29.94], [-1.99, 9.9, 30.2], [-8.28, 4.14, 6.75], [-6.21, 6.22, 7.14], [-6.22, 6.22, 8.95], [-6.22, 6.22, 10.76], [-4.15, 8.29, 10.9], [-6.22, 6.22, 13.34], [-4.15, 8.29, 13.52], [0.0, 0.0, 15.34], [0.0, 0.0, 17.17], [-6.22, 6.22, 17.35], [-8.29, 4.15, 19.79], [-6.22, 6.22, 19.98], [-6.22, 6.22, 21.8], [-6.22, 6.22, 23.62], [-4.15, 8.29, 23.81], [-6.24, 6.23, 26.21], [-4.19, 8.29, 26.48], [-4.04, 12.3, 28.08], [-4.22, 8.06, 30.12], [-6.53, 5.91, 30.17], [0.01, 4.14, 6.75], [2.08, 6.22, 7.14], [2.08, 6.22, 8.95], [2.07, 6.22, 10.76], [4.14, 8.29, 10.9], [2.07, 6.22, 13.34], [4.15, 8.29, 13.52], [0.0, 4.15, 15.34], [0.0, 4.15, 17.17], [2.07, 6.22, 17.35], [0.0, 4.15, 19.79], [2.07, 6.22, 19.98], [2.07, 6.22, 21.8], [2.07, 6.22, 23.62], [4.15, 8.29, 23.81], [2.06, 6.21, 26.24], [-0.1, 0.07, 26.31], [0.02, 4.28, 28.31], [-3.64, 11.91, 29.79], [2.41, 6.37, 30.25], [0.01, 8.29, 6.75], [-2.06, 2.07, 7.14], [-2.07, 2.07, 8.95], [-2.08, 2.08, 10.76], [-0.0, 4.14, 10.9], [-2.07, 2.07, 13.34], [0.0, 4.15, 13.52], [0.0, 8.29, 15.34], [0.0, 8.29, 17.17], [-2.07, 2.07, 17.35], [0.0, 8.29, 19.79], [-2.07, 2.07, 19.98], [-2.07, 2.07, 21.8], [-2.07, 2.07, 23.62], [0.0, 4.15, 23.81], [-2.06, 2.09, 26.28], [-0.02, 4.17, 26.49], [0.25, 8.34, 28.36], [-0.01, 4.36, 30.14], [-2.18, 2.59, 30.37], [2.98, 6.31, 57.31], [0.41, 2.0, 57.31], [-4.79, 7.17, 56.81], [-6.32, 3.21, 56.8], [1.7, 4.16, 55.36], [-5.56, 5.2, 55.35], [0.94, 2.18, 53.95], [2.45, 6.13, 53.94], [-2.78, 11.31, 53.44], [-4.19, 7.38, 53.44], [0.99, 2.19, 50.5], [2.41, 6.11, 50.5], [-2.75, 11.32, 50.04], [-4.21, 7.34, 50.04], [-2.44, 6.23, 48.57], [-3.48, 9.34, 48.58], [3.04, 6.31, 47.11], [0.36, 2.0, 47.11], [-4.85, 7.15, 46.65], [-6.26, 3.23, 46.65], [3.07, 6.34, 43.65], [0.34, 1.97, 43.65], [-4.82, 7.18, 43.19], [-6.29, 3.2, 43.19], [1.7, 4.15, 41.72], [-5.56, 5.19, 41.73], [0.96, 2.16, 40.26], [2.43, 6.14, 40.26], [-2.77, 11.3, 39.8], [-4.19, 7.38, 39.8], [0.98, 2.23, 36.8], [2.39, 6.1, 36.84], [-2.73, 11.34, 36.38], [-4.23, 7.33, 36.34], [3.72, 8.33, 34.96], [-1.45, 3.08, 34.85], [2.99, 6.33, 33.57], [0.36, 1.93, 33.42], [-4.75, 7.44, 32.79], [-6.27, 3.37, 33.2], [-3.24, 4.24, 57.31], [-1.66, 8.22, 57.31], [1.43, 9.25, 56.81], [-0.1, 5.28, 56.8], [-0.37, 10.38, 55.36], [0.66, 7.27, 55.35], [-1.13, 8.4, 53.95], [-3.77, 4.06, 53.94], [-0.71, 5.09, 53.44], [-2.12, 1.16, 53.44], [-1.08, 8.41, 50.5], [-3.81, 4.04, 50.5], [-0.67, 5.1, 50.04], [-2.14, 1.12, 50.04], [3.78, 8.3, 48.57], [-1.41, 3.12, 48.58], [-3.18, 4.24, 47.11], [-1.71, 8.22, 47.11], [1.37, 9.22, 46.65], [-0.05, 5.3, 46.65], [-3.15, 4.27, 43.65], [-1.74, 8.19, 43.65], [1.4, 9.25, 43.19], [-0.07, 5.27, 43.19], [-0.37, 10.37, 41.72], [0.66, 7.26, 41.73], [-1.11, 8.38, 40.26], [-3.79, 4.07, 40.26], [-0.7, 5.08, 39.8], [-2.12, 1.16, 39.8], [-1.11, 8.35, 36.83], [-3.77, 4.07, 36.83], [-0.65, 5.08, 36.31], [-2.2, 1.15, 36.36], [-2.43, 6.19, 34.81], [-3.48, 9.34, 34.97], [-3.15, 4.22, 33.36], [-1.76, 8.26, 33.44], [1.24, 8.96, 33.01], [0.0, 5.04, 32.78]], "largest_force_eV_per_A": 0.034}, "notes_on_the_results": {"warnings": ["The slab of Ba₂ZnN₂ carries a field, by which its levels are put 0.12 eV lower at the interface than in its middle. The values are less sure for that.", "Alone, the slab of Ba₂ZnN₂ has states deep in its gap, as a face that isn't fully reconstructed does. Its bare levels, the dipole and the work may therefore be far from a real surface's, and so may the line-up where the crystals hardly bond."]}, "run_times": ["structure search with the learned potential PET-MAD and D3 (180 atoms): 213 s on 16 vCPUs (AMD EPYC).", "r²SCAN+rVV10 potentials and edges of a bulk crystal in our DFT code, 2 runs (5 to 10 atoms): 5 to 11 s each on 16 vCPUs (AMD EPYC).", "HSE06 band edges of a bulk crystal in our DFT code, 2 runs (5 to 10 atoms): 9 to 13 s each on 16 vCPUs (AMD EPYC, Intel Xeon).", "r²SCAN+rVV10 relaxation of a slab in our DFT code, 2 runs (100 to 180 atoms): 909 to 8,159 s each on 16 vCPUs (AMD EPYC, Intel Xeon).", "r²SCAN+rVV10 single point of a slab in our DFT code, 2 runs (100 to 180 atoms): 275 to 3,368 s each on 16 vCPUs (Intel Xeon).", "r²SCAN+rVV10 relaxation of a slab in our DFT code (80 atoms): 90 s on 16 vCPUs (Intel Xeon).", "r²SCAN+rVV10 single point of a slab in our DFT code (80 atoms): 62 s on 16 vCPUs (Intel Xeon)."]}